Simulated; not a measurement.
{"formula": "Ca2Pd3O8", "space_group": "R-3m", "property": "Bader charges", "method": {"name": "r²SCAN, with Bader's analysis of the density", "program": "our DFT code", "known_error": "In our tests on over 100 crystals, our DFT code's and VASP's mean charges of an element differed by 0.01 e in the median, and by about 0.3 e at most, in perchlorates, where our DFT code's match a calculation with all the electrons."}, "notes": ["Sites are numbered by element in the order of the structure's list, and are given only where an element's atoms differ by 0.05 e or more.", "A Bader charge is not an oxidation state: in a salt it's usually smaller, and in an alloy it also counts how the atoms share the space.", "Our own script averages the atoms' charges, and gives any maximum of the density on a bond between two like atoms of a non-metal or metalloid to those atoms.", "The remaining notes are on the crystal's structure and ground state.", "In our tests on compounds of Rh, Ir, Pd, Pt or Au with oxygen or a halogen, the gap in r²SCAN was typically 30 to 50% narrower than HSE06's, which may itself be too wide."], "caution": "The crystal's structure or ground state is in some doubt; see the notes after the results.", "values": {"mean_charges_e": {"Ca": 1.61, "Pd": 1.49, "O": -0.96}, "charges_of_unlike_sites_e": {"O1": -0.8, "O2": -1.02}, "mean_basin_volumes_Å3": {"Ca": 12.4, "Pd": 11.5, "O": 13.5}}, "structure": {"cell": {"a": 6.118, "c": 15.475}, "sites": [["Ca", "6c", 0, 0, 0.3531], ["Pd", "9d", 0.5, 0, 0.5], ["O", "6c", 0, 0, 0.103], ["O", "18h", 0.1499, 0.8501, 0.2375]], "relaxed_in": "r²SCAN", "starting_structure": "a guess, made by putting other elements into another crystal's structure, and relaxing or resizing it with learned potentials"}, "ground_state": {"method": "r²SCAN", "program": "our DFT code", "energy_above_hull_meV_per_atom": 0, "magnetic_order": "none"}, "notes_on_the_results": {"notes": ["The remaining notes are on the crystal's structure and ground state.", "Learned potentials relaxed some other structures of this formula and put them higher, and DFT didn't calculate them, so one may still be lower."]}, "run_times": {"this_property": ["Our DFT code, r²SCAN single point with Bader charges (13 atoms, 6×6×6 k-mesh): 12 s on 4 vCPUs (AMD EPYC)."]}}